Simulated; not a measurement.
{"formula": "SrAl2P2", "space_group": "P6_3/mmc", "property": "lattice thermal conductivity", "of": {"temperature_K": 600}, "method": {"name": "the phonons' Boltzmann equation with three-phonon, four-phonon and isotope scattering, and wave-like tunnelling between branches, on forces from r²SCAN", "program": "The DFT code, phono3py 4.13 and FourPhonon 1.3, with our own scripts for the force constants", "known_error": "In our test of r²SCAN near 300 K on 44 crystals that are bonded in three dimensions, it lay typically 13% above single crystals' measured values and 50% above polycrystals', and one in ten was off by a factor of 2."}, "notes": ["The crystal is taken as perfectly ordered, and any mixing of its elements on one kind of site, as in a solid solution, would usually lower the conductivity, and greatly if their masses differ widely.", "The conductivity is a mean over directions, for the perfect lattice as it is at 0 K, whether or not that survives to this temperature.", "The force constants were fitted to the forces in 68 randomly displaced supercells, with Born charges found by perturbation theory with r²SCAN.", "The strongest bonds set the cubic forces' share, which says little of a loosely held atom.", "The carriers' medians are weighted by the heat that each mode carries, and that of the free path needn't be the product of the other two. These medians follow whichever modes still carry the heat, so more scattering can raise them.", "Branches are counted from the lowest at each wavevector.", "The phonons' mesh has 867 wavevectors, and a listed mode's share of the heat is that of all its equivalent wavevectors together. The modes nearest Γ also stand for the longer waves that the mesh misses, so their shares, and those of the lowest frequencies, depend on the mesh.", "Tunnelling between branches is in the conductivity, and is left out of the shares of the heat and of the medians.", "Wavevectors q are in the reciprocal axes of the conventional cell."], "caution": "Some of these results are doubtful; see the notes after them.", "structure": {"cell": {"a": 3.903, "c": 17.29}, "sites": [["Sr", "2a", 0, 0, 0], ["Al", "4f", "1/3", "2/3", 0.1752], ["P", "4f", "1/3", "2/3", 0.6193]], "relaxed_in": "r²SCAN", "starting_structure": "a guess, made by putting other elements into another crystal's structure, and relaxing or resizing it with learned potentials"}, "values": {"conductivity_W_per_m_K": 5.4, "conductivity_by_axis_W_per_m_K": {"a": 6.0, "b": 6.0, "c": 4.2}, "isotopically_pure_conductivity_W_per_m_K": 5.4, "conductivity_in_100_nm_grains_W_per_m_K": 3.7, "conductivity_by_axis_within_one_100_nm_grain_W_per_m_K": {"a": 4.5, "b": 4.5, "c": 2.2}, "frequency_below_which_heat_is_carried_in_100_nm_grains_cm-1": {"50%": 109, "90%": 256}, "percent_of_heat_by_the_lowest_three_branches_in_100_nm_grains": 33, "lattice_thermal_diffusivity_mm2_per_s": 3.1, "isochoric_heat_capacity_MJ_per_m3_K": 1.76, "heat_carriers": {"median_free_path_nm": 25, "median_speed_km_per_s": 3.2, "median_lifetime_ps": 7.7, "percent_of_heat_capacity_that_carries_half_the_heat": 1.4}, "frequency_below_which_heat_is_carried_cm-1": {"50%": 75, "90%": 204}, "percent_of_heat_by_frequency_cm-1": {"0 to 50": 33, "50 to 100": 29, "100 to 150": 13, "150 to 200": 15, "200 to 250": 3, "250 to 300": 3, "over 300": 5}, "percent_of_heat_by_branch": {"1": 14, "2": 17, "3": 18, "4": 6, "5": 10, "6": 6, "7 to 30": 30}, "modes_that_carry_the_most_heat": [{"branch": 3, "at": "q = (0, 0, 1/3)", "equivalent_wavevectors": 2, "frequency_cm-1": 44, "speed_km_per_s": 6.8, "lifetime_ps": 76, "percent_of_heat": 6.2}, {"branch": 3, "at": "q = (1/17, 0, 0)", "equivalent_wavevectors": 6, "frequency_cm-1": 39, "speed_km_per_s": 6.5, "lifetime_ps": 33, "percent_of_heat": 5.6}, {"branch": 2, "at": "q = (1/17, 0, 1/3)", "equivalent_wavevectors": 12, "frequency_cm-1": 36, "speed_km_per_s": 3.9, "lifetime_ps": 43, "percent_of_heat": 5.3}, {"branch": 2, "at": "q = (1/17, 0, 0)", "equivalent_wavevectors": 6, "frequency_cm-1": 23, "speed_km_per_s": 3.9, "lifetime_ps": 58, "percent_of_heat": 3.4}, {"branch": 5, "at": "q = (1/17, 0, 1/3)", "equivalent_wavevectors": 12, "frequency_cm-1": 56, "speed_km_per_s": 5.5, "lifetime_ps": 13, "percent_of_heat": 3.1}, {"branch": 1, "at": "q = (1/17, 0, 1/3)", "equivalent_wavevectors": 12, "frequency_cm-1": 34, "speed_km_per_s": 3.7, "lifetime_ps": 25, "percent_of_heat": 2.7}, {"branch": 1, "at": "q = (1/17, 1/17, 1/3)", "equivalent_wavevectors": 12, "frequency_cm-1": 45, "speed_km_per_s": 3.3, "lifetime_ps": 33, "percent_of_heat": 2.2}, {"branch": 1, "at": "q = (1/17, 0, 0)", "equivalent_wavevectors": 6, "frequency_cm-1": 22, "speed_km_per_s": 3.7, "lifetime_ps": 28, "percent_of_heat": 1.6}], "heat_capacity_weighted_anharmonic_linewidth_percent_of_frequency": 1.9, "cubic_forces_at_classical_thermal_displacements_percent_of_harmonic": 24, "four_phonon_percent_of_heat_carrying_phonons_scattering": 9, "tunnelling_percent_of_conductivity": 3}, "ground_state": {"method": "r²SCAN", "program": "dft", "energy_above_hull_meV_per_atom": 52, "magnetic_order": "none"}, "notes_on_the_results": {"notes": ["The conductivity would be 11% higher without four-phonon scattering, and 2% lower in the relaxation-time approximation.", "Our own correction for the longest sound waves, which phono3py's mesh samples poorly, gives 12% of the conductivity.", "The grains' walls are taken to scatter every phonon. The conductivity in grains includes 0.15 W/(m K) of tunnelling, which was calculated again with the walls' scattering added to the modes' widths. The values by axis within one grain include tunnelling.", "By the fitted force constants, the lowest optical mode at Γ is 57 cm⁻¹, moving the atoms mostly perpendicular to c, with 62% of its kinetic energy on Sr, 22% on P and 16% on Al; and the lowest mode of the waves that double the cell, at A, is 36 cm⁻¹, moving the atoms mostly perpendicular to c, with 48% of its kinetic energy on Sr, 28% on P and 24% on Al. Under 40 cm⁻¹ the fit can be off by tens of cm⁻¹, and can hide a weak instability. A mode can be low because its atoms are heavy, so these shares needn't show which atom is held most loosely.", "A separate calculation of its harmonic spectrum, by frozen waves, found no imaginary mode at its own wavevectors.", "The remaining notes are on the crystal's structure and ground state.", "In r²SCAN, a gap as narrow as this crystal's is often half the real one, or less."]}, "run_times": {"this_property": ["Drawing of randomly displaced supercells: 1 s on 4 vCPUs (AMD EPYC).", "r²SCAN single point, 72 runs: from 9 s (30 atoms, 32 k-points) to 34 s (50 atoms, 36 k-points) on 16 vCPUs (AMD EPYC), summing to 23 min.", "r²SCAN DFPT permittivity and Born charges with their ground state (10 atoms, 98 k-points, 363-point k-mesh for the density and further k-points of its own for the field's response): 25 s on 16 vCPUs (AMD EPYC).", "phono3py and FourPhonon, phonon Boltzmann transport with three-phonon scattering and randomly sampled four-phonon processes, after a fit of force constants to given forces (10 atoms, 867 three-phonon q-points): 2.1 min on 16 vCPUs (AMD EPYC).", "Together these used 6.7 vCPU-hours."]}}